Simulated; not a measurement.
{"formula": "NaCr2CmO8", "space_group": "I-4m2", "property": "effective masses", "method": {"name": "r²SCAN without spin–orbit coupling or phonons, as the bare bands' conductivity masses, averaged over each edge's carriers at 300 K", "program": "The DFT code and BoltzTraP2 26.3.1"}, "notes": ["A carrier's mass is the harmonic mean over directions.", "The distance to the next band is the least at one k-point, among the states within 0.1 eV of the edge.", "The moments are held in their order, which a real crystal may have lost at 300 K. Another order, even of nearly the same energy, can halve or double a heavy mass.", "Values are capped at 50 mₑ. A heavier mass is only rough, and the interpolation's noise can make it far too light.", "In reality an actinide's 5f bands are much changed by spin–orbit coupling and by correlation, which are left out, so the figures for any edge that is made of them are only a rough guide.", "The remaining notes are on the crystal's structure and ground state.", "Nearly all the compounds of Cm from which the hull is built are copies of like elements' compounds, so a missing competing phase is likelier than usual.", "The gap in r²SCAN is typically 20 to 30% too narrow, by our tests.", "With spin–orbit coupling a gap in r²SCAN is usually too narrow, so it needn't be nearer the real one than the gap without.", "r²SCAN can choose the wrong magnetic order, or give one to a crystal that really has none."], "caution": "Some of these results are doubtful; see the notes after them.", "structure": {"cell": {"a": 7.247, "c": 6.295}, "sites": [["Na", "2a", 0, 0, 0], ["Cr", "2b", 0, 0, 0.5], ["Cr", "2c", 0, 0.5, 0.25], ["Cm", "2d", 0, 0.5, 0.75], ["O", "8i", 0.1827, 0, 0.3464], ["O", "8i", 0.3227, 0, 0.9124]], "relaxed_in": "r²SCAN", "starting_structure": "a guess, made by putting other elements into another crystal's structure, with its cell estimated from like compounds, by learned potentials and a fit to DFT's volumes"}, "values": {"electron_mass_mₑ": 1.3, "electron_masses_by_direction_mₑ": {"in the ab plane": 1.3, "along c": 1.3}, "electron_density_of_states_mass_mₑ": 1.3, "effective_density_of_conduction_states_at_300_K_per_cm3": 3.6e+19, "distance_to_the_next_conduction_band_of_its_spin_eV": 0.29, "hole_mass_mₑ": 9.8, "hole_masses_by_direction_mₑ": {"in the ab plane": "over 50", "along c": 3.4}, "hole_density_of_states_mass_mₑ": 16, "effective_density_of_valence_states_at_300_K_per_cm3": 1.7e+21, "distance_to_the_next_valence_band_of_its_spin_eV": 0.0}, "ground_state": {"method": "r²SCAN", "program": "dft", "energy_above_hull_meV_per_atom": 0, "magnetic_order": "antiferromagnetic"}, "notes_on_the_results": {"notes": ["Holes: 180 mₑ in the ab plane and 3.40 along c, with a harmonic mean of 9.83. Their density-of-states mass, with all bands and valleys, is 16.4 mₑ. At the edge's own wavevector, the next band of its spin lies 0.02 eV lower. Among the states within 0.1 eV of the edge, that vertical distance falls to zero.", "The gap of these bands, 2.03 eV, is well under HSE06's, 3.43, so their edges may be other states than the real ones, or have other shapes.", "The magnetic cell is twice as large as the crystal's primitive cell. That folds the bands, so the next band can be the same one, brought from another wavevector."], "on_the_method": {"known_error": "We have no test on magnets or on bands as narrow as its holes', whose masses depend strongly on the functional, and whose real carriers often hop as small polarons."}}, "run_times": {"this_property": ["r²SCAN single point with band energies, 5 runs (24 atoms, 128 k-points, spin-polarised): from 86 s (bands at 189 k-points) to 4.0 min (bands at 320 k-points) on 16 vCPUs, summing to 13 min.", "BoltzTraP2, band interpolation and Boltzmann transport (24 atoms, 22 bands, 265 irreducible k-points): 8 s on 4 vCPUs (AMD EPYC).", "Together these used 3.5 vCPU-hours."]}}